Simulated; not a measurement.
{"property": "how strain changes a point defect's energies", "host": "β-Ga2O3", "formula": "Ga2O3", "defect": "Ca on a site of Ga paired with a vacancy of Ga", "symbol": "Ca_Ga–v_Ga", "method": "Plane-wave PAW DFT, in a supercell of 170 sites with one k-point away from Γ, Gaussian smearing of 0.01 eV and no symmetry, at 0 K and without vibrations, dispersion or spin–orbit coupling. Each charge starts from its own lowest site, structure and spin, which a search of many sites, rebonded shapes and random moves had found in r²SCAN and HSE06, without strain and with an older build. HSE06 relaxed the atoms to 0.005 eV/Å without strain, and to 0.01 at each strain of the series. DD-r²SCAN and r²SCAN each moved the atoms again, without strain. Each method has its own lattice and elastic constants, and its cutoff's middle is 510 eV in HSE06, 570 eV in DD-r²SCAN and 570 eV in r²SCAN. DD-r²SCAN is a dielectric-dependent global hybrid on r²SCAN, whose 26.5% of exact exchange is the inverse of r²SCAN's optical permittivity. G₀W₀ gives only the slope of the host's gap, on r²SCAN's orbitals and lattice and among 4×2×2 k-points, and warned that its gap or screening isn't converged. Each relaxed cell was searched for lower electronic states, with an open shell's net spin held. A strained one starts from the unstrained structure and magnetic order, so another form may come lower under strain. Dipoles come from the stress less the perfect supercell's, averaged over the defect's own symmetry. Charged formation energies have Kumagai and Oba's correction, with r²SCAN's static permittivity and its slope in the strain. Their dipoles take the band edge's own slope, in place of the program's estimated offset.", "known_error": "Against measurements, and as a share of their mean size, HSE06 missed the volumes of 12 dopants in Si, Ge, GaAs and diamond by 20% on average, the pressure shifts of 16 levels in Si, Ge, GaAs and InP by 19%, and the traceless dipoles of 6 defects in Si and diamond by 26%, with every clear sign right. Most of those levels' shifts are largely the band's own. No other host was checked, and so no oxide or nitride.", "definitions": "Strain and stress are positive in tension. The conventional cell's a lies along x and its b in the plane of x and y, and tensors are listed as xx, yy, zz, yz, xz and xy. The elastic dipole is minus the formation energy's slope in the strain, with the atoms' chemical potentials fixed. The relaxation volume is that energy's slope in the pressure, where 1 Å³ is 6.24 meV/GPa. It's the crystal's change of volume at a fixed number of sites. An atom's listed neighbours are only its nearest, and may leave out bonds that are over about a tenth longer. So these volumes and the series leave out the new site that a vacancy's atom may take elsewhere, which its formation volume and enthalpy would include. A charged defect's values depend on where its electrons go, and have the Fermi level tied to the valence band's top unless they name the conduction band. Where a strain splits either edge, dipoles and slopes take its mean, while the series takes the highest valence state and the lowest conduction one. Under biaxial strain the crystal is a film on the named plane with a free face, and under uniaxial stress a bar along the named direction with free sides, both by linear elasticity. The values hold only for the printed form and its copies under the host's symmetry. Any form on an unlike site or along an unlike bond wasn't strained, though it can lie close in energy and have slopes of the other sign.", "notes": ["By the search it can also take the charge -4, -3, 0 and +3, at which it wasn't strained.", "All the methods share a supercell and k-point that needn't have the host's symmetry. Where an unpaired electron has nearly equal orbitals to choose from, that can pick one or turn the dipole."], "host_crystal": {"space_group": "C2/m", "a_b_c_Å": {"HSE06": [12.279, 3.042, 5.808], "DD-r²SCAN": [12.163, 3.017, 5.77], "r²SCAN": [12.256, 3.04, 5.809]}, "β_in_HSE06_degrees": 103.8, "volume_per_atom_Å3": {"HSE06": 10.53, "DD-r²SCAN": 10.28, "r²SCAN": 10.51}, "bulk_modulus_GPa": {"HSE06": 181, "DD-r²SCAN": 197, "r²SCAN": 181}, "elastic_constants_in_HSE06_GPa": {"C11": 246, "C12": 127, "C13": 135, "C15": -19, "C22": 357, "C23": 81, "C25": 14, "C33": 358, "C35": 8, "C44": 52, "C46": 18, "C55": 76, "C66": 99}, "band_gap_eV": {"HSE06": 4.19, "DD-r²SCAN": 5.74, "r²SCAN": 3.02}, "gap_under_pressure_meV_per_GPa": {"HSE06": 46.3, "DD-r²SCAN": 44.7, "r²SCAN": 45.0, "G₀W₀": 53.8}, "dipole_to_add_per_unit_charge_for_the_conduction_band_in_HSE06_eV": [8.4, 7.8, 9.0, 0.0, -0.6, 0.0]}, "states": [{"charge": -1, "net_spin_μB": 1, "structure_in_HSE06": {"point_group_within_0.04_Å": "1", "in_words": "One Ca has 6 O at 2.16 to 2.54 Å and 1 Ga at 3.04 Å, and lies 0.49 Å from a site of Ga, which in the perfect crystal has 6 neighbours at a mean 2.00 Å. One O lies between the sites, with 1 O at 1.29 Å. A site of Ga, which in the perfect crystal has 4 neighbours at a mean 1.84 Å, is empty, with 1 O at 1.27 Å and 2 O at 1.93 to 2.06 Å from its middle. A site of O, which in the perfect crystal has 3 neighbours at a mean 1.91 Å, is empty, with 1 Ca at 1.62 Å and 1 Ga at 2.21 Å from its middle. The host's other largest moves are O by 0.85 Å and O by 0.40 Å. The largest moments, in μB, are 0.47 on O and 0.45 on O.", "nearest_atoms_Å": ["O -0.04 0.82 -0.13", "Ca -0.04 -1.23 1.09", "O -0.54 1.40 -1.17", "O -1.22 -1.41 -1.49", "O 1.31 0.20 -2.79", "O -2.20 -1.31 1.24", "O 0.44 -3.15 0.22", "Ga -0.10 1.93 1.74", "O 1.94 -1.27 2.27", "O -0.21 0.37 2.92", "O -0.20 -2.95 2.95", "Ga -0.22 -2.88 -1.47"]}, "Bader_charges_and_volumes_in_HSE06": "Ca +1.61 e and 11.2 Å³; O -0.39 e and 11.6 Å³; the perfect host's Ga +2.01 e and 7.7 Å³; the perfect host's O -1.34 e and 12.4 Å³", "elastic_dipole_eV": {"HSE06": [17.3, 16.3, 4.7, 4.7, -1.9, 2.5], "DD-r²SCAN": [16.7, 16.8, 3.7, 5.0, -2.4, 2.5], "r²SCAN": [15.6, 15.5, 3.0, 4.6, -2.0, 2.5]}, "relaxation_volume_Å3": {"HSE06": 12.0, "DD-r²SCAN": 10.7, "r²SCAN": 10.8}, "relaxation_volume_with_the_Fermi_level_at_the_conduction_band_Å3": {"HSE06": 4.6, "DD-r²SCAN": 3.6, "r²SCAN": 3.6}, "slopes_of_the_formation_energy": {"meV_per_%_of_biaxial_strain": {"(0 0 1)": {"HSE06": -305, "DD-r²SCAN": -308, "r²SCAN": -289}}, "meV_per_%_of_strain_under_uniaxial_stress": {"[1 0 0]": {"HSE06": -103, "DD-r²SCAN": -98, "r²SCAN": -94}}}}], "agreement_of_the_methods": "Each of the defect's volumes and slopes has 3 methods. Of the 4 that aren't close to zero, they agree on every sign, and their range is a median 10% of the largest size.", "series_in_HSE06": {"hydrostatic_pressure": {"volume_change_%": [-1.5, 0.0, 1.5], "pressure_GPa": [2.8, 0.0, -2.63], "band_gap_eV": [4.316, 4.19, 4.065], "charge_-1": {"change_in_formation_energy_meV": [190, 0, -215], "mean_distance_from_Ca_to_its_4_nearest_O_Å": [2.244, 2.254, 2.265], "mean_distance_from_an_empty_site_of_Ga_to_its_neighbours_less_any_that_has_left_its_site_Å": [1.737, 1.751, 1.767]}}, "biaxial_strain_on_(0 0 1)": {"strain_%": [-2.0, -1.0, 0.0, 1.0, 2.0], "stress_GPa": [-7.17, -3.62, 0.0, 3.62, 7.17], "volume_change_per_unit_strain": 1.39, "band_gap_eV": [4.386, 4.293, 4.19, 4.038, 3.861], "rise_of_the_valence_top_beyond_its_mean_slope_meV": [-2, -1, 0, 41, 98], "charge_-1": {"change_in_formation_energy_meV": [527, 286, 0, -369, -798], "mean_distance_from_Ca_to_its_4_nearest_O_Å": [2.228, 2.24, 2.254, 2.27, 2.287], "mean_distance_from_an_empty_site_of_Ga_to_its_neighbours_less_any_that_has_left_its_site_Å": [1.709, 1.728, 1.751, 1.778, 1.807]}}, "uniaxial_stress_along_[1 0 0]": {"strain_%": [-1.0, 0.0, 1.0], "stress_GPa": [-1.6, 0.0, 1.59], "volume_change_per_unit_strain": 0.39, "band_gap_eV": [4.221, 4.19, 4.157], "charge_-1": {"change_in_formation_energy_meV": [98, 0, -112], "mean_distance_from_Ca_to_its_4_nearest_O_Å": [2.253, 2.254, 2.255], "mean_distance_from_an_empty_site_of_Ga_to_its_neighbours_less_any_that_has_left_its_site_Å": [1.757, 1.751, 1.747]}}}, "run_times": ["HSE06 relaxation and search for lower states of the perfect supercell, in the DFT code (170 atoms): 29 s on one H200.", "HSE06 relaxation and search for lower states, in the DFT code (169 atoms): 40 s on one H100.", "HSE06 relaxations and searches for lower states under strain of the perfect supercell, in the DFT code, 2 runs (170 atoms): 53 to 57 s each on one H200.", "HSE06 relaxations and searches for lower states under strain of the perfect supercell, in the DFT code (170 atoms): 91 s on one H100.", "HSE06 relaxations and searches for lower states under strain, in the DFT code (169 atoms): 238 s on one H100.", "DD-r²SCAN relaxation and search for lower states of the perfect supercell, in the DFT code (170 atoms): 42 s on one H200.", "DD-r²SCAN relaxation and search for lower states, in the DFT code (169 atoms): 60 s on one H100.", "r²SCAN relaxation and search for lower states of the perfect supercell, in the DFT code (170 atoms): 139 s on 8 vCPUs (AMD EPYC).", "r²SCAN relaxation and search for lower states, in the DFT code (169 atoms): 509 s on 8 vCPUs (AMD EPYC 9755)."]}